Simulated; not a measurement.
{"series": "Wet etching by F⁻ with NH₄⁺, with 3 further water molecules: Si–NHSiH₃, with NH₂ or CH₃ on the centre", "what_changes": "the number of CH₃ groups on the centre", "about": "These values are gathered from the members' own records, and the series may have further members that aren't given here. A pair of members is compared in the methods that have both. The methods disagree on it if two put it in opposite orders, each by more than any stated margin, and it's otherwise too close to tell if one is within that margin. Signs are counted likewise. A percentage is null where the mean size is within the margin. Agreement between methods doesn't show that they're right.", "quantities": [{"quantity": "the free-energy barrier at 25 °C, in kJ/mol, as the largest rise from the separate reactants, their complex or an intermediate", "methods_and_checks": ["Each cluster is a free molecule, whose name gives the bond that breaks after a dash, or as atoms 1 and 2 of its SMILES, and one step's rate isn't a film's etch rate. The functionals' values are def2-TZVPD single points by PySCF 2.15.1, in SMD water unless another continuum is named, on B3LYP-D4's structures, which a learned potential proposed, and with B3LYP-D4's vibrations. Any CCSD(T) is Psi4 1.11's DLPNO, with MP2's correction to the basis limit and ωB97M-V's solvation. The separate reactants are the cluster alone, and the etchant with its waters, each at 1 mol/L but for water, which is pure. Every method's barrier is along the path whose top is the lowest found by ωB97M-V, though it may start from a minimum beside that path, and every method's highest free energy is on that same path, which needn't be the lowest by the other methods. These calculations missed their check against measurements. ωB97M-V's barriers are 13 kJ/mol (17%) off on average for molecules in water, and order 49 of 53 clearly different pairs rightly, but its differences are about as far off as the measured ones are large. Against films' etch rates it's 27 kJ/mol (30%) off for Si, Ge and their compounds, and 44 (54%) too low for metals' oxides. It orders only 24 of 35 clear pairs of films rightly, and wrongly makes nitride faster than silica in dilute HF, and Ge slower than Si in H₂O₂.", "The etchant's parts start together, and the cost of bringing them together from a dilute bath is left out."], "members": [{"member": "Si(NH₂)₃–NHSiH₃", "note": "Associative. Its zero leaves out the coming together of F⁻ and NH₄⁺ from a dilute bath, whose free energy is −6 kJ/mol by ωB97M-V at 1 mol/L, from three waters round each.", "ωB97M-V": 68.6, "PBE0-D3(BJ)": 61.0, "r²SCAN-D4": 58.1, "LC-ωPBE-D3(BJ)": 71.9, "ωB97M-V in C-PCM": 66.2}, {"member": "Si(CH₃)(NH₂)₂–NHSiH₃", "note": "Associative. Its zero leaves out the coming together of F⁻ and NH₄⁺ from a dilute bath, whose free energy is −6 kJ/mol by ωB97M-V at 1 mol/L, from three waters round each.", "ωB97M-V": 67.7, "PBE0-D3(BJ)": 62.0, "r²SCAN-D4": 55.5, "LC-ωPBE-D3(BJ)": 71.2, "ωB97M-V in C-PCM": 71.2}, {"member": "Si(CH₃)₂(NH₂)–NHSiH₃", "note": "Associative. Its zero leaves out the coming together of F⁻ and NH₄⁺ from a dilute bath, whose free energy is −6 kJ/mol by ωB97M-V at 1 mol/L, from three waters round each.", "ωB97M-V": 78.4, "PBE0-D3(BJ)": 72.5, "r²SCAN-D4": 66.9, "LC-ωPBE-D3(BJ)": 81.1, "ωB97M-V in C-PCM": 82.2}, {"member": "Si(CH₃)₃–NHSiH₃", "note": "Associative. Its zero leaves out the coming together of F⁻ and NH₄⁺ from a dilute bath, whose free energy is −6 kJ/mol by ωB97M-V at 1 mol/L, from three waters round each.", "ωB97M-V": 82.2, "PBE0-D3(BJ)": 85.8, "r²SCAN-D4": 84.8, "LC-ωPBE-D3(BJ)": 85.7, "ωB97M-V in C-PCM": 90.5}], "agreement": {"margin": 4.0, "all methods": {"on_each_member's_sign": {"agree": 4, "disagree": 0}, "on_each_pair's_order": {"agree": 4, "disagree": 0, "too_close_to_tell": 2}}, "PBE0-D3(BJ) against ωB97M-V": {"on_each_member's_sign": {"agree": 4, "disagree": 0}, "on_each_pair's_order": {"agree": 4, "disagree": 0, "too_close_to_tell": 2}, "mean_difference": -3.9, "mean_absolute_difference_as_percent_of_the_mean_size": 7.7, "mean_absolute_difference_in_changes_between_members_as_percent_of_their_mean_size": 63.4}, "r²SCAN-D4 against ωB97M-V": {"on_each_member's_sign": {"agree": 4, "disagree": 0}, "on_each_pair's_order": {"agree": 4, "disagree": 0, "too_close_to_tell": 2}, "mean_difference": -7.9, "mean_absolute_difference_as_percent_of_the_mean_size": 12.4, "mean_absolute_difference_in_changes_between_members_as_percent_of_their_mean_size": 85.2}, "LC-ωPBE-D3(BJ) against ωB97M-V": {"on_each_member's_sign": {"agree": 4, "disagree": 0}, "on_each_pair's_order": {"agree": 4, "disagree": 0, "too_close_to_tell": 2}, "mean_difference": 3.25, "mean_absolute_difference_as_percent_of_the_mean_size": 4.4, "mean_absolute_difference_in_changes_between_members_as_percent_of_their_mean_size": 4.9}, "ωB97M-V in C-PCM against ωB97M-V": {"on_each_member's_sign": {"agree": 4, "disagree": 0}, "on_each_pair's_order": {"agree": 4, "disagree": 0, "too_close_to_tell": 2}, "mean_difference": 3.3, "mean_absolute_difference_as_percent_of_the_mean_size": 6.1, "mean_absolute_difference_in_changes_between_members_as_percent_of_their_mean_size": 60.8}}}, {"quantity": "the path's highest free energy above the separate reactants at 25 °C, in kJ/mol", "methods_and_checks": ["Each cluster is a free molecule, whose name gives the bond that breaks after a dash, or as atoms 1 and 2 of its SMILES, and one step's rate isn't a film's etch rate. The functionals' values are def2-TZVPD single points by PySCF 2.15.1, in SMD water unless another continuum is named, on B3LYP-D4's structures, which a learned potential proposed, and with B3LYP-D4's vibrations. Any CCSD(T) is Psi4 1.11's DLPNO, with MP2's correction to the basis limit and ωB97M-V's solvation. The separate reactants are the cluster alone, and the etchant with its waters, each at 1 mol/L but for water, which is pure. Every method's barrier is along the path whose top is the lowest found by ωB97M-V, though it may start from a minimum beside that path, and every method's highest free energy is on that same path, which needn't be the lowest by the other methods. These calculations missed their check against measurements. ωB97M-V's barriers are 13 kJ/mol (17%) off on average for molecules in water, and order 49 of 53 clearly different pairs rightly, but its differences are about as far off as the measured ones are large. Against films' etch rates it's 27 kJ/mol (30%) off for Si, Ge and their compounds, and 44 (54%) too low for metals' oxides. It orders only 24 of 35 clear pairs of films rightly, and wrongly makes nitride faster than silica in dilute HF, and Ge slower than Si in H₂O₂.", "The etchant's parts start together, and the cost of bringing them together from a dilute bath is left out."], "members": [{"member": "Si(NH₂)₃–NHSiH₃", "ωB97M-V": 68.6, "PBE0-D3(BJ)": 61.0, "r²SCAN-D4": 58.1, "LC-ωPBE-D3(BJ)": 71.9, "ωB97M-V in C-PCM": 66.1}, {"member": "Si(CH₃)(NH₂)₂–NHSiH₃", "ωB97M-V": 67.7, "PBE0-D3(BJ)": 62.0, "r²SCAN-D4": 55.5, "LC-ωPBE-D3(BJ)": 71.2, "ωB97M-V in C-PCM": 70.3}, {"member": "Si(CH₃)₂(NH₂)–NHSiH₃", "ωB97M-V": 78.4, "PBE0-D3(BJ)": 72.5, "r²SCAN-D4": 66.9, "LC-ωPBE-D3(BJ)": 81.1, "ωB97M-V in C-PCM": 82.2}, {"member": "Si(CH₃)₃–NHSiH₃", "ωB97M-V": 82.2, "PBE0-D3(BJ)": 85.8, "r²SCAN-D4": 84.8, "LC-ωPBE-D3(BJ)": 85.7, "ωB97M-V in C-PCM": 90.5}], "agreement": {"margin": 4.0, "all methods": {"on_each_member's_sign": {"agree": 4, "disagree": 0}, "on_each_pair's_order": {"agree": 4, "disagree": 0, "too_close_to_tell": 2}}, "PBE0-D3(BJ) against ωB97M-V": {"on_each_member's_sign": {"agree": 4, "disagree": 0}, "on_each_pair's_order": {"agree": 4, "disagree": 0, "too_close_to_tell": 2}, "mean_difference": -3.9, "mean_absolute_difference_as_percent_of_the_mean_size": 7.7, "mean_absolute_difference_in_changes_between_members_as_percent_of_their_mean_size": 63.4}, "r²SCAN-D4 against ωB97M-V": {"on_each_member's_sign": {"agree": 4, "disagree": 0}, "on_each_pair's_order": {"agree": 4, "disagree": 0, "too_close_to_tell": 2}, "mean_difference": -7.9, "mean_absolute_difference_as_percent_of_the_mean_size": 12.4, "mean_absolute_difference_in_changes_between_members_as_percent_of_their_mean_size": 85.2}, "LC-ωPBE-D3(BJ) against ωB97M-V": {"on_each_member's_sign": {"agree": 4, "disagree": 0}, "on_each_pair's_order": {"agree": 4, "disagree": 0, "too_close_to_tell": 2}, "mean_difference": 3.25, "mean_absolute_difference_as_percent_of_the_mean_size": 4.4, "mean_absolute_difference_in_changes_between_members_as_percent_of_their_mean_size": 4.9}, "ωB97M-V in C-PCM against ωB97M-V": {"on_each_member's_sign": {"agree": 4, "disagree": 0}, "on_each_pair's_order": {"agree": 4, "disagree": 0, "too_close_to_tell": 2}, "mean_difference": 3.05, "mean_absolute_difference_as_percent_of_the_mean_size": 5.8, "mean_absolute_difference_in_changes_between_members_as_percent_of_their_mean_size": 63.0}}}]}